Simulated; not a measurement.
{"material": "Pm-3m SrZrO₃(100) on P6₃/mmc Na₃P(0001)", "family": "junctions of semiconductors and insulators", "design": {"substrate": "Na3P", "film": "SrZrO3 Pm-3m", "fit": 1}, "method": "One abrupt interface between two stoichiometric slabs in vacuum, at 0 K, with the film strained to the substrate. Indices are on the axes of each space group's standard setting. Each crystal was relaxed beforehand in r²SCAN+rVV10 in VASP. The learned potential PET-MAD ranked its faces and endings, and with D3 chose the arrangement, and but for magnetic metals and some other magnets set the film's thinning and inner displacements and each slab's far face, which DFT holds as they are. r²SCAN+rVV10 in our DFT code (PAW, 480 eV, dipole correction) relaxed up to 6 Å on each side of the interface, and the same atoms of each slab alone, for up to three pairs of endings. The values are those of the pair with the highest work of separation less the cost of its two cuts, which is the potential's less what the bare slabs gain in DFT. Band edges are those of the unstrained bulk crystals in HSE06, plus any spin–orbit shift from r²SCAN in VASP, lined up by the atoms' potentials in each slab's middle, and followed to the interface along any field there.", "check_against_measurements": {"summary": "The valence offsets were compared with published measurements on 103 pairs, whatever face was measured, and the conduction offsets on 40, many of them derived from measured gaps. They were 0.91 and 0.93 eV off (root mean square). Half of the valence offsets were within 0.38 eV, but 19 missed by over 1 eV, and the worst by 3.9 eV. Sorted afterwards, those with a face that is said to be made neutral by a partly filled plane, or with a warning of a field, did no better than predicting no change, and those with a gap of over 6 eV were about 1.2 eV off. The work and the dipole are unchecked. About a fifth of the library was added after this comparison: most of its magnets, ordered alloys and semimetals, every crystal of over 24 atoms, and those with Pr, Nd or a noble gas.", "properties": {"valence offset": {"bar": "missed, with a mean error in a change of 0.92 eV, against a bar of 0.35 and 1.76 for predicting no change", "least_change_taken_as_resolved": "0.95 eV"}, "conduction offset": {"bar": "missed, with a mean error in a change of 0.70 eV, against a bar of 0.35 and 1.42 for predicting no change", "least_change_taken_as_resolved": "0.95 eV"}}}, "warnings": ["Nothing tests how far the two crystals would react in time, or whether this interface could be grown. Other faces, endings or oxygen contents can give very different values."], "caution": "Some of these results are doubtful; see the notes after them.", "substrate": {"formula": "Na3P", "space_group": "P6_3/mmc", "lattice_lengths_A": [4.899, 4.899, 8.735], "face": "(0001)", "cells_in_the_ending": 1, "outer_planes_before_relaxing": "Na, NaP at 1.5 Å, Na at 2.9 Å", "on_the_relaxed_bare_face": "each element's outermost atom lies at a depth of 0.0 Å for Na and 1.4 Å for P", "hse06_gap_eV": 1.16, "r2scan_rvv10_gap_without_spin_orbit_coupling_eV": 1.0, "spin_orbit_coupling_included": false, "bare_ionisation_energy_eV": 3.0, "bare_electron_affinity_eV": 1.84}, "film": {"formula": "SrZrO3", "space_group": "Pm-3m", "lattice_lengths_A": [4.14, 4.14, 4.14], "face": "(100)", "cells_in_the_ending": 1, "outer_planes_before_relaxing": "ZrO₂, SrO at 2.1 Å", "on_the_relaxed_bare_face": "each element's outermost atom lies at a depth of 0.0 Å for O, 0.5 Å for Zr and 2.3 Å for Sr", "note": "The lattice lengths are the unstrained crystal's, and the bare levels the strained film's.", "hse06_gap_eV": 4.85, "r2scan_rvv10_gap_without_spin_orbit_coupling_eV": 3.9, "spin_orbit_coupling_included": true, "bare_ionisation_energy_eV": 6.24, "bare_electron_affinity_eV": 1.39}, "fit": "6 cells of SrZrO₃(100) on 5 of Na₃P(0001), with [001] along [1-100], in 103.9 Å² and 270 atoms; the film is strained by +2.5% and −1.4% in the plane and +0.0% along its normal", "values": {"valence_offset_eV": -2.31, "conduction_offset_eV": 1.38, "work_of_separation_J_per_m2": 1.27, "shortest_distance_across_A": 2.3, "interface_dipole_eV": 0.94, "alignment": "straddling (type I), with the lower conduction edge in Na₃P and the higher valence edge in Na₃P"}, "standard_errors": {}, "definitions": {"valence_offset_eV": "The film's valence edge less the substrate's.", "conduction_offset_eV": "The film's conduction edge less the substrate's.", "work_of_separation_J_per_m2": "The energy to part the interface into two relaxed slabs, with the film still strained.", "shortest_distance_across_A": "The shortest distance between an atom of the substrate and one of the film.", "interface_dipole_eV": "How far joining raises the film's levels against the substrate's, from where a common vacuum level puts them."}, "search": ["the learned potential PET-MAD, with D3's dispersion, relaxed 32 placings of 2 pairs of endings, and has a work of separation of 1.40 J/m² for this one", "Na₃P ends, before relaxing and in one cell of its face, in Na, NaP at 1.5 Å, Na at 2.9 Å", "SrZrO₃ ends, before relaxing and in one cell of its face, in ZrO₂, SrO at 2.1 Å"], "other_endings": ["in the same DFT with SrZrO₃ ending in SrO, ZrO₂ at 2.1 Å, which ranks 0.45 J/m² behind: valence offset −2.14 eV, conduction offset +1.55 eV, dipole +0.01 eV and work of separation 0.82 J/m², with a bare ionisation energy of 5.15 eV for SrZrO₃ and O–Na nearest across (its joined cell's furthest atom, of Na, moved 1.14 Å)"], "bonding": "shortest distance across 2.30 Å (O–Na, the film's atom first); contacts within 1.17 times their covalent radii and 0.7 Å of both atoms' shortest: O–Na 17.3 per nm² at 2.30–2.68 Å, Zr–P 4.8 per nm² at 2.81–3.24 Å, Zr–Na 2.9 per nm² at 3.10–3.64 Å", "structure": {"cell_A": [[0.0, 8.485, 0.0], [-12.248, -4.243, 0.0], [0.0, 0.0, 57.6]], "symbols": "Na Na P Na Na Na P Na Na Na P Na Na Na P Na Na Na P Na Na Na P Na Na Na P Na Na Na P Na Na Na P Na Na Na P Na Na Na P Na Na Na P Na Na Na P Na Na Na P Na Na Na P Na Na Na P Na Na Na P Na Na Na P Na Na Na P Na Na Na P Na Na Na P Na Na Na P Na Na Na P Na Na Na P Na Na Na P Na Na Na P Na Na Na P Na Na Na P Na Na Na P Na Na Na P Na Sr O Zr O O Sr O Zr O O Sr O Zr O O Sr O Zr O O Sr O Zr O O Sr O Zr O O Sr O Zr O O Sr O Zr O O Sr O Zr O O Sr O Zr O O Sr O Zr O O Sr O Zr O O Sr O Zr O O Sr O Zr O O Sr O Zr O O Sr O Zr O O Sr O Zr O O Sr O Zr O O Sr O Zr O O Sr O Zr O O Sr O Zr O O Sr O Zr O O Sr O Zr O O Sr O Zr O O Sr O Zr O O Sr O Zr O O Sr O Zr O O Sr O Zr O O Sr O Zr O O Sr O Zr O O", "substrate_atoms": 120, "positions_from_the_learned_potential_A": [[-7.35, 1.42, 6.52], [-9.8, 0.0, 8.01], [-9.8, 2.83, 7.94], [-7.36, 1.41, 9.45], [-9.81, 2.83, 10.84], [-9.8, -0.0, 12.32], [-7.35, 1.41, 12.32], [-9.8, 2.83, 13.79], [-7.35, 1.41, 15.21], [-9.8, -0.0, 16.69], [-9.8, 2.83, 16.69], [-7.35, 1.41, 18.16], [-9.8, 2.83, 19.58], [-9.8, -0.0, 21.05], [-7.35, 1.41, 21.05], [-9.8, 2.83, 22.52], [-7.35, 1.41, 23.95], [-9.8, -0.0, 25.42], [-9.8, 2.83, 25.42], [-7.34, 1.3, 26.97], [-9.5, 3.01, 28.53], [-9.72, 0.09, 29.31], [-7.36, 1.43, 30.05], [-11.26, 3.35, 31.33], [-2.45, 1.42, 6.52], [-4.9, 0.0, 8.01], [-4.9, 2.83, 7.94], [-2.46, 1.41, 9.45], [-4.91, 2.83, 10.84], [-4.9, -0.0, 12.32], [-2.45, 1.41, 12.32], [-4.9, 2.83, 13.79], [-2.45, 1.41, 15.21], [-4.9, -0.0, 16.69], [-4.9, 2.83, 16.69], [-2.45, 1.41, 18.16], [-4.9, 2.83, 19.58], [-4.9, -0.0, 21.05], [-2.45, 1.41, 21.05], [-4.9, 2.83, 22.52], [-2.45, 1.41, 23.95], [-4.9, -0.0, 25.42], [-4.9, 2.83, 25.42], [-2.53, 1.47, 26.78], [-5.16, 2.96, 28.55], [-4.99, 0.07, 29.34], [-2.33, 1.46, 29.5], [-3.32, 3.37, 31.34], [-4.9, 5.66, 6.52], [-7.35, 4.24, 8.01], [-7.35, -1.41, 7.94], [-4.91, 5.65, 9.45], [-7.36, -1.41, 10.84], [-7.35, 4.24, 12.32], [-4.9, 5.66, 12.32], [-7.35, -1.41, 13.79], [-4.9, 5.66, 15.21], [-7.35, 4.24, 16.69], [-7.35, -1.41, 16.69], [-4.9, 5.66, 18.16], [-7.35, -1.41, 19.58], [-7.35, 4.24, 21.05], [-4.9, 5.66, 21.05], [-7.35, -1.41, 22.52], [-4.9, 5.66, 23.95], [-7.35, 4.24, 25.42], [-7.35, -1.41, 25.42], [-4.86, 5.65, 26.83], [-7.35, -1.96, 28.3], [-7.33, 4.11, 30.6], [-4.93, 5.68, 29.7], [-7.32, -1.09, 31.12], [-9.8, -2.82, 6.52], [-12.25, 4.24, 8.01], [-0.0, 2.83, 7.94], [-9.81, -2.83, 9.45], [-0.01, 2.83, 10.84], [0.0, 0.0, 12.32], [-9.8, -2.83, 12.32], [0.0, 2.83, 13.79], [-9.8, -2.83, 15.21], [0.0, 0.0, 16.69], [0.0, 2.83, 16.69], [-9.8, -2.83, 18.16], [0.0, 2.83, 19.58], [0.0, 0.0, 21.05], [-9.8, -2.83, 21.05], [0.0, 2.83, 22.52], [-9.8, -2.83, 23.95], [0.0, 0.0, 25.42], [0.0, 2.83, 25.42], [-9.85, -2.82, 26.84], [-0.06, 2.91, 28.31], [-0.02, 0.09, 29.05], [-9.76, -2.8, 29.71], [-11.5, -0.82, 31.26], [-12.25, 1.42, 6.52], [-2.45, 4.24, 8.01], [-2.45, 7.07, 7.94], [-0.01, 5.65, 9.45], [-2.46, 7.07, 10.84], [-2.45, 4.24, 12.32], [0.0, 5.66, 12.32], [-2.45, 7.07, 13.79], [0.0, 5.66, 15.21], [-2.45, 4.24, 16.69], [-2.45, 7.07, 16.69], [0.0, 5.66, 18.16], [-2.45, 7.07, 19.58], [-2.45, 4.24, 21.05], [0.0, 5.66, 21.05], [-2.45, 7.07, 22.52], [0.0, 5.66, 23.95], [-2.45, 4.24, 25.42], [-2.45, 7.07, 25.42], [-12.18, 1.49, 26.82], [-2.44, 7.17, 28.29], [-2.48, 4.33, 28.99], [-0.18, 5.7, 29.55], [-3.08, -0.82, 31.23], [-11.37, -0.5, 50.83], [-1.17, 5.29, 51.08], [-1.17, 5.64, 49.06], [-11.38, 1.18, 48.99], [-1.16, 3.41, 49.01], [-11.38, -0.55, 46.91], [-1.17, 5.42, 46.96], [-1.17, 5.6, 44.91], [-11.38, 1.36, 44.91], [-1.17, 3.48, 44.91], [-11.38, -0.76, 42.84], [-1.17, 5.6, 42.84], [-1.17, 5.6, 40.77], [-11.38, 1.36, 40.77], [-1.17, 3.48, 40.77], [-11.38, -0.76, 38.7], [-1.17, 5.6, 38.7], [-1.15, 5.61, 36.65], [-11.38, 1.86, 36.77], [-0.74, 3.48, 36.63], [-11.34, -0.71, 34.59], [-0.92, 5.61, 34.56], [-1.07, 5.58, 32.53], [-11.26, 1.22, 32.53], [-1.3, 3.49, 32.57], [-11.37, 3.74, 50.83], [-1.17, 1.04, 51.08], [-1.17, 1.39, 49.06], [-11.38, -3.06, 48.99], [-1.16, 7.65, 49.01], [-11.38, 3.69, 46.91], [-1.17, 1.18, 46.96], [-1.17, 1.36, 44.91], [-11.38, -2.88, 44.91], [-1.17, 7.73, 44.91], [-11.38, 3.48, 42.84], [-1.17, 1.36, 42.84], [-1.17, 1.36, 40.77], [-11.38, -2.88, 40.77], [-1.17, 7.73, 40.77], [-11.38, 3.48, 38.7], [-1.17, 1.36, 38.7], [-1.19, 1.36, 36.65], [-11.39, -3.35, 36.56], [-1.6, 7.72, 36.62], [-11.36, 3.37, 34.64], [-1.43, 1.38, 34.57], [-1.28, 1.34, 32.57], [-11.45, -2.71, 32.74], [-1.03, 7.74, 32.58], [-3.21, 3.74, 50.83], [-5.25, 5.29, 51.08], [-5.25, 5.64, 49.06], [-3.21, 5.42, 48.99], [-5.25, 3.41, 49.01], [-3.22, 3.69, 46.91], [-5.25, 5.42, 46.96], [-5.25, 5.6, 44.91], [-3.21, 5.6, 44.91], [-5.25, 3.48, 44.91], [-3.21, 3.48, 42.84], [-5.25, 5.6, 42.84], [-5.25, 5.6, 40.77], [-3.21, 5.6, 40.77], [-5.25, 3.48, 40.77], [-3.21, 3.48, 38.7], [-5.25, 5.6, 38.7], [-5.24, 5.63, 36.65], [-3.2, 5.14, 36.56], [-5.66, 3.48, 36.6], [-3.25, 3.4, 34.66], [-5.36, 5.7, 34.56], [-5.21, 5.62, 32.48], [-3.15, 5.76, 32.69], [-5.16, 3.48, 32.72], [-3.21, -0.5, 50.83], [-5.25, 1.04, 51.08], [-5.25, 1.39, 49.06], [-3.21, 1.18, 48.99], [-5.25, -0.84, 49.01], [-3.22, -0.55, 46.91], [-5.25, 1.18, 46.96], [-5.25, 1.36, 44.91], [-3.21, 1.36, 44.91], [-5.25, -0.76, 44.91], [-3.21, -0.76, 42.84], [-5.25, 1.36, 42.84], [-5.25, 1.36, 40.77], [-3.21, 1.36, 40.77], [-5.25, -0.76, 40.77], [-3.21, -0.76, 38.7], [-5.25, 1.36, 38.7], [-5.26, 1.37, 36.66], [-3.21, 1.86, 36.77], [-4.83, -0.77, 36.69], [-3.26, -0.72, 34.58], [-4.93, 1.27, 34.64], [-5.41, 1.37, 32.67], [-3.33, 1.21, 32.55], [-5.43, -0.73, 32.57], [-7.29, 3.74, 50.83], [-9.34, -3.2, 51.08], [-9.33, -2.85, 49.06], [-7.29, 5.42, 48.99], [-9.33, 3.41, 49.01], [-7.3, 3.69, 46.91], [-9.33, -3.06, 46.96], [-9.34, -2.88, 44.91], [-7.3, 5.6, 44.91], [-9.34, 3.48, 44.91], [-7.3, 3.48, 42.84], [-9.34, -2.88, 42.84], [-9.34, -2.88, 40.77], [-7.3, 5.6, 40.77], [-9.34, 3.48, 40.77], [-7.3, 3.48, 38.7], [-9.34, -2.88, 38.7], [-9.35, -2.86, 36.65], [-7.3, -2.45, 36.69], [-8.93, 3.48, 36.61], [-7.3, 3.74, 34.55], [-9.21, -2.8, 34.57], [-9.4, -2.87, 32.5], [-7.3, 5.49, 32.46], [-9.44, 3.49, 32.72], [-7.29, -0.5, 50.83], [-9.34, 1.04, 51.08], [-9.33, 1.39, 49.06], [-7.29, 1.18, 48.99], [-9.33, -0.84, 49.01], [-7.3, -0.55, 46.91], [-9.33, 1.18, 46.96], [-9.34, 1.36, 44.91], [-7.3, 1.36, 44.91], [-9.34, -0.76, 44.91], [-7.3, -0.76, 42.84], [-9.34, 1.36, 42.84], [-9.34, 1.36, 40.77], [-7.3, 1.36, 40.77], [-9.34, -0.76, 40.77], [-7.3, -0.76, 38.7], [-9.34, 1.36, 38.7], [-9.33, 1.37, 36.66], [-7.3, 0.87, 36.6], [-9.76, -0.77, 36.69], [-7.3, -0.87, 34.61], [-9.66, 1.29, 34.64], [-9.17, 1.37, 32.66], [-7.29, 1.47, 33.45], [-9.17, -0.74, 32.6]], "relaxed_positions_A": [[-7.35, 1.42, 6.52], [-9.8, 0.0, 8.01], [-9.8, 2.83, 7.94], [-7.36, 1.41, 9.45], [-9.81, 2.83, 10.84], [-9.8, 0.0, 12.32], [-7.35, 1.41, 12.32], [-9.8, 2.83, 13.79], [-7.35, 1.41, 15.21], [-9.8, 0.0, 16.69], [-9.8, 2.83, 16.69], [-7.35, 1.41, 18.16], [-9.8, 2.83, 19.58], [-9.8, 0.0, 21.05], [-7.35, 1.41, 21.05], [-9.8, 2.83, 22.52], [-7.35, 1.41, 23.95], [-9.8, 0.0, 25.42], [-9.8, 2.83, 25.42], [-7.34, 1.29, 26.96], [-9.49, 3.01, 28.54], [-9.72, 0.08, 29.32], [-7.37, 1.43, 30.01], [-11.26, 3.36, 31.35], [-2.45, 1.42, 6.52], [-4.9, 0.0, 8.01], [-4.9, 2.83, 7.94], [-2.46, 1.41, 9.45], [-4.91, 2.83, 10.84], [-4.9, 0.0, 12.32], [-2.45, 1.41, 12.32], [-4.9, 2.83, 13.79], [-2.45, 1.41, 15.21], [-4.9, 0.0, 16.69], [-4.9, 2.83, 16.69], [-2.45, 1.41, 18.16], [-4.9, 2.83, 19.58], [-4.9, 0.0, 21.05], [-2.45, 1.41, 21.05], [-4.9, 2.83, 22.52], [-2.45, 1.41, 23.95], [-4.9, 0.0, 25.42], [-4.9, 2.83, 25.42], [-2.52, 1.47, 26.79], [-5.17, 2.97, 28.57], [-4.99, 0.07, 29.36], [-2.32, 1.45, 29.53], [-3.32, 3.38, 31.36], [-4.9, 5.66, 6.52], [-7.35, 4.24, 8.01], [-7.35, -1.41, 7.94], [-4.91, 5.65, 9.45], [-7.36, -1.41, 10.84], [-7.35, 4.24, 12.32], [-4.9, 5.66, 12.32], [-7.35, -1.41, 13.79], [-4.9, 5.66, 15.21], [-7.35, 4.24, 16.69], [-7.35, -1.41, 16.69], [-4.9, 5.66, 18.16], [-7.35, -1.41, 19.58], [-7.35, 4.24, 21.05], [-4.9, 5.66, 21.05], [-7.35, -1.41, 22.52], [-4.9, 5.66, 23.95], [-7.35, 4.24, 25.42], [-7.35, -1.41, 25.42], [-4.86, 5.65, 26.83], [-7.35, -1.96, 28.31], [-7.33, 4.09, 30.64], [-4.93, 5.68, 29.71], [-7.32, -1.07, 31.14], [-9.8, -2.82, 6.52], [-12.25, 4.24, 8.01], [-0.0, 2.83, 7.94], [-9.81, -2.83, 9.45], [-0.01, 2.83, 10.84], [0.0, 0.0, 12.32], [-9.8, -2.83, 12.32], [0.0, 2.83, 13.79], [-9.8, -2.83, 15.21], [0.0, 0.0, 16.69], [0.0, 2.83, 16.69], [-9.8, -2.83, 18.16], [0.0, 2.83, 19.58], [0.0, 0.0, 21.05], [-9.8, -2.83, 21.05], [0.0, 2.83, 22.52], [-9.8, -2.83, 23.95], [0.0, 0.0, 25.42], [0.0, 2.83, 25.42], [-9.86, -2.82, 26.84], [-0.04, 2.9, 28.33], [-0.01, 0.07, 29.05], [-9.77, -2.81, 29.72], [-11.51, -0.82, 31.28], [-12.25, 1.42, 6.52], [-2.45, 4.24, 8.01], [-2.45, 7.07, 7.94], [-0.01, 5.65, 9.45], [-2.46, 7.07, 10.84], [-2.45, 4.24, 12.32], [0.0, 5.66, 12.32], [-2.45, 7.07, 13.79], [0.0, 5.66, 15.21], [-2.45, 4.24, 16.69], [-2.45, 7.07, 16.69], [0.0, 5.66, 18.16], [-2.45, 7.07, 19.58], [-2.45, 4.24, 21.05], [0.0, 5.66, 21.05], [-2.45, 7.07, 22.52], [0.0, 5.66, 23.95], [-2.45, 4.24, 25.42], [-2.45, 7.07, 25.42], [-12.18, 1.48, 26.83], [-2.44, 7.16, 28.31], [-2.47, 4.32, 28.99], [-0.18, 5.69, 29.57], [-3.08, -0.82, 31.26], [-11.37, -0.5, 50.85], [-1.17, 5.29, 51.1], [-1.17, 5.64, 49.08], [-11.38, 1.18, 49.01], [-1.17, 3.41, 49.03], [-11.38, -0.55, 46.93], [-1.17, 5.42, 46.98], [-1.17, 5.61, 44.93], [-11.38, 1.36, 44.93], [-1.17, 3.48, 44.93], [-11.38, -0.76, 42.86], [-1.17, 5.61, 42.86], [-1.17, 5.61, 40.79], [-11.38, 1.36, 40.79], [-1.17, 3.48, 40.79], [-11.38, -0.76, 38.72], [-1.17, 5.61, 38.72], [-1.15, 5.61, 36.67], [-11.38, 1.85, 36.8], [-0.75, 3.49, 36.65], [-11.33, -0.71, 34.61], [-0.92, 5.62, 34.59], [-1.07, 5.59, 32.56], [-11.26, 1.23, 32.55], [-1.3, 3.5, 32.6], [-11.37, 3.74, 50.85], [-1.17, 1.05, 51.1], [-1.17, 1.4, 49.08], [-11.38, -3.06, 49.01], [-1.17, 7.65, 49.03], [-11.38, 3.69, 46.93], [-1.17, 1.18, 46.98], [-1.17, 1.36, 44.93], [-11.38, -2.88, 44.93], [-1.17, 7.73, 44.93], [-11.38, 3.48, 42.86], [-1.17, 1.36, 42.86], [-1.17, 1.36, 40.79], [-11.38, -2.88, 40.79], [-1.17, 7.73, 40.79], [-11.38, 3.48, 38.72], [-1.17, 1.36, 38.72], [-1.2, 1.36, 36.67], [-11.39, -3.33, 36.58], [-1.59, 7.73, 36.65], [-11.35, 3.38, 34.66], [-1.44, 1.38, 34.6], [-1.27, 1.35, 32.6], [-11.44, -2.72, 32.76], [-1.04, 7.74, 32.6], [-3.21, 3.74, 50.85], [-5.26, 5.29, 51.1], [-5.25, 5.64, 49.08], [-3.21, 5.42, 49.01], [-5.25, 3.41, 49.03], [-3.22, 3.69, 46.93], [-5.25, 5.42, 46.98], [-5.26, 5.61, 44.93], [-3.21, 5.61, 44.93], [-5.26, 3.48, 44.93], [-3.21, 3.48, 42.86], [-5.26, 5.61, 42.86], [-5.26, 5.61, 40.79], [-3.21, 5.61, 40.79], [-5.26, 3.48, 40.79], [-3.21, 3.48, 38.72], [-5.26, 5.61, 38.72], [-5.24, 5.63, 36.66], [-3.2, 5.16, 36.58], [-5.65, 3.49, 36.61], [-3.25, 3.4, 34.67], [-5.37, 5.71, 34.58], [-5.21, 5.63, 32.5], [-3.15, 5.76, 32.71], [-5.17, 3.49, 32.73], [-3.21, -0.5, 50.85], [-5.26, 1.05, 51.1], [-5.25, 1.4, 49.08], [-3.21, 1.18, 49.01], [-5.25, -0.83, 49.03], [-3.22, -0.55, 46.93], [-5.25, 1.18, 46.98], [-5.26, 1.36, 44.93], [-3.21, 1.36, 44.93], [-5.26, -0.76, 44.93], [-3.21, -0.76, 42.86], [-5.26, 1.36, 42.86], [-5.26, 1.36, 40.79], [-3.21, 1.36, 40.79], [-5.26, -0.76, 40.79], [-3.21, -0.76, 38.72], [-5.26, 1.36, 38.72], [-5.26, 1.37, 36.68], [-3.21, 1.86, 36.8], [-4.84, -0.77, 36.71], [-3.26, -0.73, 34.6], [-4.93, 1.27, 34.66], [-5.4, 1.37, 32.7], [-3.32, 1.22, 32.57], [-5.42, -0.73, 32.57], [-7.29, 3.74, 50.85], [-9.34, -3.2, 51.1], [-9.34, -2.85, 49.08], [-7.29, 5.42, 49.01], [-9.33, 3.41, 49.03], [-7.3, 3.69, 46.93], [-9.34, -3.06, 46.98], [-9.34, -2.88, 44.93], [-7.3, 5.61, 44.93], [-9.34, 3.48, 44.93], [-7.3, 3.48, 42.86], [-9.34, -2.88, 42.86], [-9.34, -2.88, 40.79], [-7.3, 5.61, 40.79], [-9.34, 3.48, 40.79], [-7.3, 3.48, 38.72], [-9.34, -2.88, 38.72], [-9.35, -2.86, 36.66], [-7.3, -2.45, 36.71], [-8.94, 3.49, 36.63], [-7.3, 3.74, 34.55], [-9.21, -2.79, 34.59], [-9.39, -2.86, 32.52], [-7.3, 5.5, 32.48], [-9.42, 3.49, 32.73], [-7.29, -0.5, 50.85], [-9.34, 1.05, 51.1], [-9.34, 1.4, 49.08], [-7.29, 1.18, 49.01], [-9.33, -0.83, 49.03], [-7.3, -0.55, 46.93], [-9.34, 1.18, 46.98], [-9.34, 1.36, 44.93], [-7.3, 1.36, 44.93], [-9.34, -0.76, 44.93], [-7.3, -0.76, 42.86], [-9.34, 1.36, 42.86], [-9.34, 1.36, 40.79], [-7.3, 1.36, 40.79], [-9.34, -0.76, 40.79], [-7.3, -0.76, 38.72], [-9.34, 1.36, 38.72], [-9.33, 1.37, 36.67], [-7.3, 0.89, 36.63], [-9.75, -0.77, 36.71], [-7.3, -0.86, 34.62], [-9.66, 1.28, 34.66], [-9.18, 1.37, 32.68], [-7.29, 1.47, 33.43], [-9.18, -0.73, 32.6]], "largest_force_eV_per_A": 0.061}, "notes_on_the_results": {"warnings": ["The joined cell has rearranged, moving an atom of Na in Na₃P by 1.7 Å, and another search could end elsewhere."]}, "run_times": ["structure search with the learned potential PET-MAD and D3 (270 atoms): 860 s on 16 vCPUs (AMD EPYC).", "r²SCAN+rVV10 potentials and edges of a bulk crystal in our DFT code, 2 runs (5 to 8 atoms): 4 to 24 s each on 16 vCPUs (AMD EPYC, Intel Xeon).", "HSE06 band edges of a bulk crystal in our DFT code, 2 runs (5 to 8 atoms): 6 to 7 s each on 16 vCPUs (AMD EPYC).", "r²SCAN+rVV10 relaxation of a slab in our DFT code, 5 runs (120 to 270 atoms): 69 to 716 s each on 16 vCPUs (AMD EPYC, Intel Xeon).", "r²SCAN+rVV10 single point of a slab in our DFT code, 2 runs (270 atoms): 507 to 598 s each on 60 vCPUs (Intel Xeon).", "r²SCAN+rVV10 single point of a slab in our DFT code, 3 runs (120 to 150 atoms): 111 to 150 s each on 16 vCPUs (AMD EPYC)."]}